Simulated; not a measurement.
{"material": "Pm-3m AuZn(110) on Im-3 IrAs₃(110)", "family": "metals on semiconductors and insulators", "design": {"substrate": "IrAs3", "film": "AuZn", "fit": 1}, "method": "One abrupt interface between two stoichiometric slabs in vacuum, at 0 K, with the film strained to the substrate. Indices are on the axes of each space group's standard setting. Each crystal was relaxed beforehand in r²SCAN+rVV10 in VASP. The learned potential PET-MAD ranked its faces and endings, and with D3 chose the arrangement, and but for magnetic metals and some other magnets set the film's thinning and inner displacements and each slab's far face, which DFT holds as they are. r²SCAN+rVV10 in our DFT code (PAW, 480 eV, dipole correction) relaxed up to 6 Å on each side of the interface, and the same atoms of each slab alone, for up to three pairs of endings. The values are those of the pair with the highest work of separation less the cost of its two cuts, which is the potential's less what the bare slabs gain in DFT. Band edges are those of the unstrained bulk crystals in HSE06, plus any spin–orbit shift from r²SCAN in VASP, lined up by the atoms' potentials in each slab's middle, and followed to the interface along any field there.", "check_against_measurements": {"summary": "The barriers were compared with published measurements on 249 pairs, whatever face was measured and with a pair's two barriers related by its measured gap, and were 0.45 eV off for electrons and 0.53 for holes (root mean square), with the largest misses on wide gaps. Their differences between two substrates under one metal beat predicting none, though for electrons only narrowly without the gaps of over 5 eV, but those between two metals on one substrate didn't: they were 0.44 eV off against 0.38, though 70% of those measured at 0.2 eV or more had the right sign. The works were compared with those of 62 pairs, mostly from liquid drops on ceramics or glass and then raised by 28% (the median by which the solid metals' calculated surface energies exceed their liquids' measured surface tensions), and were 0.76 J/m² too high on average, most of all on nitrides, SiC and diamond, and their differences were worse than predicting none (1.04 against 0.54 J/m²). The dipole is unchecked. Where two metals' barriers were calculated to differ by 0.65 eV or more, the measured difference was typically a third of that, so a ranking of metals is the calculation's, and may not hold in real contacts. The 25 electron barriers that were calculated at 0.6 eV or less, with 1.5 eV or more for holes, were 0.5 eV too low on average. About a fifth of the library was added after this comparison: most of its magnets, ordered alloys and semimetals, every crystal of over 24 atoms, and those with Pr, Nd or a noble gas. Eleven electron barriers with those metals, seven of them Cr's, were then 0.77 eV off, or 0.43 without Cr on BN, which was 2.2 eV too low. Three more were stopped unfinished.", "properties": {"electron barrier": {"bar": "missed, with an error in a change of substrate of 0.63 eV, against a bar of 0.40 and 1.31 for predicting no change", "least_change_taken_as_resolved": "0.65 eV"}, "hole barrier": {"bar": "missed, with an error in a change of substrate of 0.80 eV, against a bar of 0.40 and 1.71 for predicting no change", "least_change_taken_as_resolved": "0.8 eV"}}, "failed": {"a barrier's change between two metals on one substrate": "an error of 0.44 eV, against a bar of 0.40 and 0.38 for predicting no change", "work of separation": "an error in a change of 1.04 J/m², against a bar of 0.45 and 0.54 for predicting no change"}}, "warnings": ["Nothing tests how far the two crystals would react in time, or whether this interface could be grown. Other faces, endings or oxygen contents can give very different values."], "caution": "Some of these results are doubtful; see the notes after them.", "substrate": {"formula": "IrAs3", "space_group": "Im-3", "lattice_lengths_A": [8.492, 8.492, 8.492], "face": "(110)", "cells_in_the_ending": 1, "outer_planes_before_relaxing": "Ir, As₂ at 0.9 Å, As at 1.2 Å, As₂ at 2.1 Å (the cut goes through a plane of Ir₂, and leaves it partly filled, with Ir)", "on_the_relaxed_bare_face": "each element's outermost atom lies at a depth of 0.0 Å for Ir and 0.5 Å for As", "hse06_gap_eV": 0.73, "r2scan_rvv10_gap_without_spin_orbit_coupling_eV": 0.4, "spin_orbit_coupling_included": true, "bare_ionisation_energy_eV": 4.1, "bare_electron_affinity_eV": 3.38}, "film": {"formula": "AuZn", "space_group": "Pm-3m", "lattice_lengths_A": [3.14, 3.14, 3.14], "face": "(110)", "cells_in_the_ending": 1, "outer_planes_before_relaxing": "AuZn, AuZn at 2.2 Å", "on_the_relaxed_bare_face": "each element's outermost atom lies at a depth of 0.0 Å for Zn and 0.2 Å for Au", "note": "The lattice lengths are the unstrained crystal's, and the bare levels the strained film's.", "bare_work_function_eV": 4.9}, "fit": "4 cells of AuZn(110) on 1 of IrAs₃(110), with [1-1-2] along [1-1-1], in 51.0 Å² and 112 atoms; the film is strained by −4.4% and −4.4% in the plane and +5.5% along its normal", "values": {"electron_barrier_eV": 1.06, "hole_barrier_eV": -0.33, "work_of_separation_J_per_m2": 1.71, "shortest_distance_across_A": 2.51, "interface_dipole_eV": 0.46}, "standard_errors": {"electron_barrier_eV": 0.33, "hole_barrier_eV": 0.33, "interface_dipole_eV": 0.33}, "definitions": {"electron_barrier_eV": "The substrate's conduction edge less the Fermi level.", "hole_barrier_eV": "The Fermi level less the substrate's valence edge.", "work_of_separation_J_per_m2": "The energy to part the interface into two relaxed slabs, with the film still strained.", "shortest_distance_across_A": "The shortest distance between an atom of the substrate and one of the film.", "interface_dipole_eV": "How far joining raises the film's levels against the substrate's, from where a common vacuum level puts them.", "standard_errors": "Rough allowances for tied endings, a field in a slab, charge in r²SCAN's bands or a semimetal's gap on the k-mesh. They aren't statistical, and leave out the method's own error."}, "search": ["the learned potential PET-MAD, with D3's dispersion, relaxed 32 placings of 2 pairs of endings, and has a work of separation of 1.77 J/m² for this one", "IrAs₃ ends, before relaxing and in one cell of its face, in Ir, As₂ at 0.9 Å, As at 1.2 Å, As₂ at 2.1 Å (the cut goes through a plane of Ir₂, and leaves it partly filled, with Ir)", "AuZn ends, before relaxing and in one cell of its face, in AuZn, AuZn at 2.2 Å"], "other_endings": ["in the same DFT with IrAs₃ ending in IrAs, As₂ at 0.9 Å, As at 1.8 Å, As₂ at 2.1 Å (the cut goes through a plane of Ir₂As₂, and leaves it partly filled, with IrAs), which ranks 0.10 J/m² behind: electron barrier 1.09 eV, hole barrier −0.36 eV, dipole +0.15 eV and work of separation 1.77 J/m², with a bare ionisation energy of 4.38 eV for IrAs₃ and Zn–Ir nearest across (its joined cell's furthest atom, of Zn, moved 1.61 Å; less sure, for charge in r²SCAN's own bands, a negative barrier, states deep in a bare slab's gap and a rearranged joined cell)"], "bonding": "shortest distance across 2.51 Å (Au–As, the film's atom first); contacts within 1.17 times their covalent radii and 0.7 Å of both atoms' shortest: Au–As 3.9 per nm² at 2.51–2.71 Å, Zn–Ir 5.9 per nm² at 2.52–2.82 Å, Zn–As 3.9 per nm² at 2.56–2.59 Å, Au–Ir 3.9 per nm² at 2.73–2.93 Å", "structure": {"cell_A": [[7.355, 0.0, 0.0], [-2.452, 6.934, 0.0], [0.0, 0.0, 50.4]], "symbols": "Ir As As As As As As Ir Ir As As As As As As Ir Ir As As As As As As Ir Ir As As As As As As Ir Ir As As As As As As Ir Ir As As As As As As Ir Ir As As As As As As Ir Ir As As As As As As Ir Au Zn Au Zn Au Zn Au Zn Au Zn Au Zn Au Zn Au Zn Au Zn Au Zn Au Zn Au Zn Au Zn Au Zn Au Zn Au Zn Au Zn Au Zn Au Zn Au Zn Au Zn Au Zn Au Zn Au Zn", "substrate_atoms": 64, "positions_from_the_learned_potential_A": [[3.69, 0.1, 6.55], [2.46, 2.02, 7.06], [4.21, 3.75, 7.13], [0.09, 5.17, 7.38], [4.98, 0.22, 8.45], [6.2, 2.35, 8.38], [-1.4, 6.21, 9.12], [3.73, 5.16, 9.22], [1.21, 1.76, 9.19], [1.5, 4.18, 9.27], [4.82, 3.27, 10.23], [3.38, 1.27, 10.18], [0.05, 5.17, 11.0], [0.03, 1.56, 11.35], [3.46, 6.38, 11.36], [-1.23, 3.47, 12.24], [3.68, 0.0, 12.24], [4.87, 5.38, 13.11], [1.46, 0.55, 13.11], [4.87, 1.76, 13.45], [0.03, 3.67, 14.33], [1.46, 5.68, 14.33], [3.44, 2.76, 15.2], [1.23, 1.73, 15.24], [3.68, 5.2, 15.24], [6.36, 0.7, 15.28], [-0.03, 6.74, 16.15], [-1.46, 4.72, 16.15], [4.94, 1.71, 17.03], [2.49, 5.03, 17.37], [0.99, 2.91, 17.37], [3.68, 0.0, 18.24], [-1.23, 3.47, 18.24], [2.42, 1.91, 19.11], [3.91, 4.02, 19.11], [-0.03, 5.22, 19.46], [4.94, 0.2, 20.33], [6.36, 2.21, 20.33], [-1.46, 6.23, 21.2], [3.68, 5.2, 21.25], [1.23, 1.73, 21.25], [1.46, 4.17, 21.29], [4.87, 3.27, 22.16], [3.44, 1.25, 22.16], [0.03, 5.18, 23.03], [0.03, 1.56, 23.38], [3.44, 6.38, 23.38], [-1.23, 3.47, 24.25], [3.68, 0.0, 24.25], [4.87, 5.38, 25.13], [1.46, 0.54, 25.13], [4.85, 1.76, 25.46], [0.04, 3.62, 26.33], [1.45, 5.64, 26.26], [3.41, 2.81, 27.17], [1.24, 1.72, 27.26], [3.64, 5.24, 27.26], [6.34, 0.73, 27.3], [0.11, 6.65, 28.13], [-1.47, 4.73, 28.17], [4.83, 1.78, 28.97], [2.15, 5.19, 29.25], [0.99, 2.92, 29.4], [6.12, 3.47, 30.17], [1.52, 3.54, 43.7], [-0.93, 2.68, 43.85], [0.3, 1.81, 41.33], [0.3, 4.41, 41.38], [1.52, 3.55, 39.02], [-0.93, 2.68, 39.02], [0.33, 1.81, 36.74], [0.33, 4.39, 36.54], [1.7, 3.46, 33.73], [-0.77, 2.67, 34.37], [0.36, 1.46, 31.6], [0.14, 4.51, 32.01], [3.98, 1.81, 43.7], [1.52, 0.95, 43.85], [2.75, 0.08, 41.33], [2.75, 2.68, 41.38], [3.97, 1.81, 39.02], [1.52, 0.94, 39.02], [2.75, 0.08, 36.59], [2.75, 2.71, 36.63], [4.01, 1.78, 34.46], [1.43, 0.98, 34.35], [2.78, 0.22, 32.14], [2.75, 2.75, 31.26], [-0.93, 5.28, 43.7], [3.98, 4.41, 43.85], [5.2, 3.55, 41.33], [-2.15, 6.15, 41.38], [-0.93, 5.28, 39.02], [3.97, 4.41, 39.02], [5.25, 3.51, 36.74], [5.17, 6.15, 36.66], [-0.96, 5.3, 34.37], [3.87, 4.59, 34.69], [4.78, 3.67, 32.52], [-1.92, 5.85, 31.05], [6.43, 0.08, 43.7], [1.52, 6.15, 43.85], [2.75, 5.28, 41.33], [5.2, 0.95, 41.38], [6.43, 0.08, 39.02], [1.52, 6.15, 39.02], [2.69, 5.3, 36.84], [5.27, 0.91, 36.6], [6.4, 0.13, 33.74], [1.58, 6.05, 34.32], [2.71, 5.57, 31.68], [5.14, 1.27, 31.51]], "relaxed_positions_A": [[3.69, 0.1, 6.55], [2.46, 2.02, 7.06], [4.21, 3.75, 7.13], [0.09, 5.17, 7.38], [4.98, 0.22, 8.45], [6.2, 2.35, 8.38], [-1.4, 6.21, 9.12], [3.73, 5.16, 9.22], [1.21, 1.76, 9.19], [1.5, 4.18, 9.27], [4.82, 3.27, 10.23], [3.38, 1.27, 10.18], [0.05, 5.17, 11.0], [0.03, 1.56, 11.35], [3.46, 6.38, 11.36], [-1.23, 3.47, 12.24], [3.68, 0.0, 12.24], [4.87, 5.38, 13.11], [1.46, 0.55, 13.11], [4.87, 1.76, 13.45], [0.03, 3.67, 14.33], [1.46, 5.68, 14.33], [3.44, 2.76, 15.2], [1.23, 1.73, 15.24], [3.68, 5.2, 15.24], [6.36, 0.7, 15.28], [-0.03, 6.74, 16.15], [-1.46, 4.72, 16.15], [4.94, 1.71, 17.03], [2.49, 5.03, 17.37], [0.99, 2.91, 17.37], [3.68, 0.0, 18.24], [-1.23, 3.47, 18.24], [2.42, 1.91, 19.11], [3.91, 4.02, 19.11], [-0.03, 5.22, 19.46], [4.94, 0.2, 20.33], [6.36, 2.21, 20.33], [-1.46, 6.23, 21.2], [3.68, 5.2, 21.25], [1.23, 1.73, 21.25], [1.46, 4.17, 21.29], [4.87, 3.27, 22.16], [3.44, 1.25, 22.16], [0.03, 5.18, 23.03], [0.03, 1.56, 23.38], [3.44, 6.38, 23.38], [-1.23, 3.47, 24.25], [3.68, 0.0, 24.25], [4.87, 5.38, 25.14], [1.45, 0.55, 25.14], [4.86, 1.77, 25.47], [0.02, 3.63, 26.34], [1.46, 5.65, 26.28], [3.42, 2.81, 27.19], [1.23, 1.72, 27.27], [3.65, 5.24, 27.28], [6.33, 0.75, 27.34], [0.1, 6.66, 28.16], [-1.47, 4.75, 28.19], [4.84, 1.81, 29.03], [2.16, 5.15, 29.28], [1.01, 2.92, 29.4], [6.16, 3.5, 30.18], [1.52, 3.55, 43.76], [-0.93, 2.69, 43.91], [0.29, 1.82, 41.39], [0.29, 4.42, 41.44], [1.52, 3.56, 39.08], [-0.93, 2.69, 39.08], [0.32, 1.83, 36.77], [0.3, 4.41, 36.54], [1.79, 3.4, 33.64], [-0.73, 2.69, 34.36], [0.38, 1.49, 31.62], [0.16, 4.52, 32.03], [3.97, 1.82, 43.76], [1.52, 0.96, 43.91], [2.74, 0.09, 41.39], [2.74, 2.69, 41.44], [3.97, 1.82, 39.08], [1.52, 0.95, 39.08], [2.73, 0.1, 36.64], [2.74, 2.72, 36.61], [4.07, 1.75, 34.48], [1.37, 1.0, 34.46], [2.78, 0.24, 32.3], [2.84, 2.67, 31.17], [-0.93, 5.29, 43.76], [3.97, 4.42, 43.91], [5.19, 3.56, 41.39], [-2.16, 6.16, 41.44], [-0.93, 5.29, 39.08], [3.97, 4.42, 39.08], [5.24, 3.52, 36.83], [5.17, 6.16, 36.69], [-0.96, 5.34, 34.32], [3.9, 4.57, 34.72], [4.8, 3.66, 32.54], [-1.9, 5.87, 31.13], [6.42, 0.09, 43.76], [1.52, 6.16, 43.91], [2.74, 5.29, 41.39], [5.2, 0.96, 41.44], [6.42, 0.09, 39.08], [1.52, 6.16, 39.08], [2.69, 5.31, 36.85], [5.25, 0.92, 36.67], [6.4, 0.11, 33.68], [1.63, 5.98, 34.35], [2.73, 5.54, 31.69], [5.14, 1.25, 31.53]], "largest_force_eV_per_A": 0.029}, "notes_on_the_results": {"known_limit": "Against measurements of liquid metals on crystals with a gap, this method's works of separation did worse than predicting no change. They are those of ideal, clean faces, and can be many times the measured ones, above all on diamond, SiC and nitrides. ", "warnings": ["Alone, the slab of IrAs₃ has states deep in its gap, as a face that isn't fully reconstructed does. Its bare levels, the dipole and the work may therefore be far from a real surface's, and so may the line-up where the crystals hardly bond.", "The Fermi level has reached r²SCAN's own valence band, whose carriers hold it back, so the barriers are less sure. The edges are read just behind the relaxed atoms.", "A negative barrier's size isn't reliable, since the edges were corrected after the charge had settled, and the k-mesh misses the band's extremum. It means that there is little or no barrier, and that the other is about the gap."]}, "run_times": ["structure search with the learned potential PET-MAD and D3 (112 atoms): 193 s on 16 vCPUs (AMD EPYC).", "r²SCAN+rVV10 potentials and edges of a bulk crystal in our DFT code (16 atoms): 7 s on 16 vCPUs (AMD EPYC).", "HSE06 band edges of a bulk crystal in our DFT code (16 atoms): 31 s on 16 vCPUs (AMD EPYC).", "r²SCAN+rVV10 relaxation of a slab in our DFT code, 5 runs (48 to 112 atoms): 56 to 676 s each on 16 vCPUs (AMD EPYC, Intel Xeon).", "r²SCAN+rVV10 single point of a slab in our DFT code, 2 runs (112 atoms): 181 to 465 s each on 60 vCPUs (AMD EPYC, Intel Xeon).", "r²SCAN+rVV10 single point of a slab in our DFT code, 3 runs (48 to 64 atoms): 80 to 186 s each on 16 vCPUs (AMD EPYC, Intel Xeon)."]}